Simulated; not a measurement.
{"film": "amorphous Ga–Zn oxide (Ga:Zn = 1:2)", "defect": "an added O₂ molecule", "series": "O₂ molecules in amorphous Ga–Zn oxide (Ga:Zn = 1:2), from site to site", "method": "Plane-wave PAW DFT in our DFT code, at the one k-point (¼, ¼, ¼) and at the film's own fixed lattice. r²SCAN found the structures, with the middle of a smooth cutoff at 330 eV in the searches and then at 540 eV. HSE06, DD-PBE0 and HISS are single points at those structures, at 510 eV. DD-PBE0 has 1/ε∞ = 0.302 of exact exchange, by the film's calculated ε∞, and HISS is a double range-separated hybrid. An even number of electrons was relaxed without spin, and then tested for a lower magnetic state in r²SCAN, but not in the hybrids. \"HSE06, relaxed\" is no single point, but has each structure converged again in HSE06. At each charge DFT relaxed starting structures about the site. Where a first round of those gave a form of the wanted sort, with an even number of electrons, a learned potential proposed more. The lowest form of that sort was taken, which needn't be the lowest in the cell. Where hops were searched, it then settled, step by step, into any lower minimum that it reaches with its charge kept, either over less than 0.2 eV or, if that minimum is no hop away, by a way no higher than its lowest hop. The film wasn't annealed about it. The two added O stay bonded: as a molecule at 0, a superoxide at −1 and a peroxide at −2. Unlike other even forms, the molecule was relaxed with spin, as a triplet, and has to keep at least 1.4 of its spin of 2 on its own atoms. Two separate added O may lie lower, and so may the charge −4, as two oxide ions. The first starts lay within about 3.5 Å of the chosen O, and were followed wherever they relaxed to. No dispersion correction was added, which would lower a molecule's energy in the film. Its turning and rattling are treated as harmonic vibrations, which is crude in a wide void. A hop moves the defect by over 1.5 Å, or changes which anions are bonded to each other. It keeps its charge all the way, and in r²SCAN has a barrier back of at least 0.15 eV. Ways on which the charge leaves for a band weren't aimed at, and don't count. A hop may only cross the void that it's in, and leaving that can take several times as much, so the lowest doesn't show how mobile it is. It starts beside its cell's widest void, so the barriers to leaving that are probably higher than those between narrower places. Only the triplet's moves to other voids were aimed at, and at most sites only to those in which the molecule has at least 1.6 of its spin. That shuts out narrow voids, and any where it shares its spin with the film's O. A way counts if it keeps 1.4 at every minimum, though it may have less at a saddle. Splitting, or bonding to the film's O as a singlet, may be easier. A hop's barrier is r²SCAN's highest saddle over the start, with no zero-point energy or correction for images. Where it has several, those within 0.1 eV of that one were tested too, and some lower ones, as where its prefactor is large. Its rate adds the waiting time over any of them that lengthens the wait by a quarter or more in some method. An untested one may still be the slowest. A rate is along that one way, and counts no time in any minimum but the start. A hop's end may fall further. A single hop may be undone, so these aren't the activation energies of diffusion. Climbing-image nudged elastic bands (NEBs) ran towards the likeliest neighbouring minima. A saddle was sought at each hump, and any that converged was relaxed down both sides, until saddles, or NEBs with no hump, joined the two ends, or a few rounds had run. The lowest hops found are given, with each sort of end in turn. Rates are from harmonic transition-state theory with quantum modes and no thermal expansion, times Skodje and Truhlar's tunnelling factor for a parabolic barrier. A prefactor is one saddle's rate divided by exp(−barrier/kT), so it includes the zero-point energy, which the barrier leaves out. Every method's rate has r²SCAN's prefactor, in which any other mode within 15 cm⁻¹ of zero counts as 15. The modes are the whole cell's, at the lower cutoff. Structures and charges are r²SCAN's. A way that was still unjoined after a few rounds of NEBs was dropped, unless those put it under every joined hop, in which case more were run. In, Ga and Zn count as bonded to O, F or N within 2.65, 2.35 and 2.5 Å, and to Cl within 0.35 more. Two anions are bonded within 2.1 Å, or 2.3 with Cl. A metal's count of O leaves out an added O₂. Its bond to O is broken or made if it passes that length by 0.15 Å on both sides.", "film's_making": "The film is modelled by 7 cubic, periodic and stoichiometric cells of 156 atoms, with no surface and no hydrogen of their own. A learned potential cooled each from a melt, at 30 K/ps from 1,900 to 700 K, at no pressure. Most compositions were cooled more slowly, but those like this one then tend to crystallise. 1 more of this film's cells was dropped for beginning to crystallise. r²SCAN relaxed the cells to zero pressure, though a cube keeps a shear stress of about 1 GPa, and aged them: it put a vacancy (neutral, and +2) or a proton at each O, or a hydride beside each metal atom, relaxed, undid that and relaxed again, and kept any form that was over 0.04 eV lower with no O–O or metal–metal bond. A wider search can still find lower ones. A sputtered or ALD film isn't made so, and its structure may differ.", "known_errors": "At 14 sites of seven such defects in two compositions, r²SCAN's search was repeated with about twice the starts and paths. Two, of F and Cl in an O's place, found lower starts and hadn't ended. Of the others' 14 lowest barriers, eight stayed within 0.05 eV, and six fell, by 3 to 23%, so a lower hop is often missed. Converged again in cells four times as large, in r²SCAN at the lower cutoff, 13 barriers moved by 0.06 eV (root mean square; 4% of their mean), and one of them by about 20%. Another, which moves 26 atoms, didn't converge there. At the same structures, 94 r²SCAN barriers, none of them O₂'s, differed in VASP by 0.05 eV (root mean square; 4% of their mean), and the oxide ion's by 9%. Against the RPA at the same structures, 131 barriers of F, Cl, N₂ and the oxide ion differed by 8% in r²SCAN, 4% in HSE06, 5% in DD-PBE0 and 14% in HISS (root mean squares, over their mean of 1.3 eV). These defects' prefactors weren't tested, and nor was the harmonic approximation.", "lab_check": "We know of no measured barrier or rate that is surely this defect's, so these values are unchecked.", "cell": {"atoms": "Ga24 Zn48 O84", "side_Å": 12.62, "film's_density_g/cm³": 5.14}, "site": "cell 7, site 93, an O that was chosen beside its cell's widest void", "charges": [{"charge": "0", "start": {"it_is": "a triplet O₂ molecule", "bonds": ["O–O at 1.218 Å"], "its_anions": [{"atom": "O", "its_metals_(and_how_many_O_each_has)": "Zn at 2.46 Å (4 O)", "Bader_charge_e": -0.01, "spin": 0.94}, {"atom": "O", "its_metals_(and_how_many_O_each_has)": "Zn at 2.36 Å (4 O)", "Bader_charge_e": -0.14, "spin": 0.84}]}, "other_charges'_lowest_forms,_with_electrons_at_the_conduction_edge": {"−1": {"away_Å": 0.4, "over_this_start,_with_that_move_but_no_barrier_eV": {"r²SCAN": -0.86, "HSE06": -1.21, "DD-PBE0": -1.72, "HISS": -1.64, "HSE06, relaxed": -1.19}}, "−2": {"away_Å": 0.7, "over_this_start,_with_that_move_but_no_barrier_eV": {"r²SCAN": -1.24, "HSE06": -1.87, "DD-PBE0": -2.89, "HISS": -2.73, "HSE06, relaxed": -1.86}}}, "search": "12 relaxations at neighbouring places, 5 NEBs and 3 saddles, some of which may be the same", "hops": [{"hop": "O₂ moves to another place", "its_move_Å": 4.11, "saddles_on_the_way": 1, "film's_change": {"furthest_move": "O by 4.36 Å", "move_over_0.5_Å": "2 O"}, "saddle": {"its_unstable_mode_moves_most": "O", "bonds": ["O–O at 1.224 Å"], "its_anions": [{"atom": "O", "its_metals_(and_how_many_O_each_has)": "Zn at 2.43 Å (4 O)", "Bader_charge_e": -0.12, "spin": 0.85}, {"atom": "O", "its_metals_(and_how_many_O_each_has)": "none", "Bader_charge_e": -0.04, "spin": 0.94}], "atoms_within_3.5_Å_of_the_moving_O_xyz": "O 0.00 0.00 0.00; O -1.07 -0.36 0.48; O 0.25 1.15 2.27; Zn -1.53 2.04 -0.18; O 0.15 -1.67 -1.94; O 0.42 -2.25 1.47; O -1.72 1.14 -1.80; Ga -1.25 -0.52 -2.40; Zn -0.14 -0.75 2.69; Zn 0.22 -2.87 -0.37; Ga 2.08 1.33 2.06; O -0.11 3.16 -0.83; O -2.53 -1.64 -1.66", "imaginary_wavenumber_cm⁻¹": 84}, "end": {"it_is": "a triplet O₂ molecule", "bonds": ["O–O at 1.215 Å"], "its_anions": [{"atom": "O", "its_metals_(and_how_many_O_each_has)": "none", "Bader_charge_e": -0.01, "spin": 0.96}, {"atom": "O", "its_metals_(and_how_many_O_each_has)": "none", "Bader_charge_e": -0.13, "spin": 0.85}]}, "end_over_the_start_eV": {"r²SCAN": 0.23, "HSE06": 0.2, "DD-PBE0": 0.19, "HISS": 0.19, "HSE06, relaxed": 0.24}, "barrier_eV": {"r²SCAN": 0.86, "HSE06": 0.9, "DD-PBE0": 0.89, "HISS": 0.89, "HSE06, relaxed": 0.94}, "barrier's_range_across_methods": {"eV": 0.08, "percent_of_their_mean": 9}, "zero-point_change_eV": 0.01, "rates": {"100 °C": {"prefactor_THz": 1.5, "log10_of_the_rate_per_second": {"r²SCAN": 0.6, "HSE06": 0.0, "DD-PBE0": 0.1, "HISS": 0.1, "HSE06, relaxed": -0.6}, "range_in_decades": 1.1}, "250 °C": {"prefactor_THz": 1.6, "log10_of_the_rate_per_second": {"r²SCAN": 3.9, "HSE06": 3.6, "DD-PBE0": 3.6, "HISS": 3.6, "HSE06, relaxed": 3.1}, "range_in_decades": 0.8}, "400 °C": {"prefactor_THz": 1.7, "log10_of_the_rate_per_second": {"r²SCAN": 5.8, "HSE06": 5.5, "DD-PBE0": 5.5, "HISS": 5.5, "HSE06, relaxed": 5.2}, "range_in_decades": 0.6}}}], "notes": ["In r²SCAN, HSE06, DD-PBE0, HISS and relaxed HSE06, another charge's lowest form lies under the top of every hop that was found, so it may sooner change its charge in a film that has free electrons. Doing so in place may take more."]}], "note_on_the_runs": "A run of rough relaxations has up to four, with the time of all and the steps of the longest.", "run_times": ["rough r²SCAN relaxations of a search, in our DFT code, 3 runs (158 atoms): 1,089 to 2,503 s each on 8 vCPUs (Intel Xeon).", "rough r²SCAN bands, with their saddles and descents, in our DFT code, 5 runs (158 atoms): 1,044 to 10,522 s each on 8 vCPUs (Intel Xeon).", "r²SCAN saddle search and single point, in our DFT code (158 atoms): 373 s on 16 vCPUs (AMD EPYC).", "single points in HSE06, DD-PBE0, HISS, with the search for lower states, in our DFT code, 2 runs (158 atoms): 159 to 216 s each on one H100.", "HSE06 saddle search and single point, in our DFT code (158 atoms): 66 s on one H100.", "r²SCAN relaxation and single point, in our DFT code (158 atoms): 418 s on 16 vCPUs (AMD EPYC).", "HSE06 relaxation and single point, in our DFT code (158 atoms): 86 s on one H100.", "the whole cell's rough r²SCAN force constants, by finite differences, in our DFT code, 2 runs (158 atoms): 265 to 275 s each on one H100."]}